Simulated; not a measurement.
{"material": "F-43m GaAs(110) on P4₂/mnm SnO₂(100)", "family": "junctions of semiconductors and insulators", "design": {"substrate": "SnO2", "film": "GaAs", "fit": 1}, "method": "One abrupt interface between two stoichiometric slabs in vacuum, at 0 K, with the film strained to the substrate. Indices are on the axes of each space group's standard setting. Each crystal was relaxed beforehand in r²SCAN+rVV10 in VASP. The learned potential PET-MAD ranked its faces and endings, and with D3 chose the arrangement, and but for magnetic metals and some other magnets set the film's thinning and inner displacements and each slab's far face, which DFT holds as they are. r²SCAN+rVV10 in our DFT code (PAW, 480 eV, dipole correction) relaxed up to 6 Å on each side of the interface, and the same atoms of each slab alone, for up to three pairs of endings. The values are those of the pair with the highest work of separation less the cost of its two cuts, which is the potential's less what the bare slabs gain in DFT. Band edges are those of the unstrained bulk crystals in HSE06, plus any spin–orbit shift from r²SCAN in VASP, lined up by the atoms' potentials in each slab's middle, and followed to the interface along any field there.", "check_against_measurements": {"summary": "The valence offsets were compared with published measurements on 103 pairs, whatever face was measured, and the conduction offsets on 40, many of them derived from measured gaps. They were 0.91 and 0.93 eV off (root mean square). Half of the valence offsets were within 0.38 eV, but 19 missed by over 1 eV, and the worst by 3.9 eV. Sorted afterwards, those with a face that is said to be made neutral by a partly filled plane, or with a warning of a field, did no better than predicting no change, and those with a gap of over 6 eV were about 1.2 eV off. The work and the dipole are unchecked. About a fifth of the library was added after this comparison: most of its magnets, ordered alloys and semimetals, every crystal of over 24 atoms, and those with Pr, Nd or a noble gas.", "properties": {"valence offset": {"bar": "missed, with a mean error in a change of 0.92 eV, against a bar of 0.35 and 1.76 for predicting no change", "least_change_taken_as_resolved": "0.95 eV"}, "conduction offset": {"bar": "missed, with a mean error in a change of 0.70 eV, against a bar of 0.35 and 1.42 for predicting no change", "least_change_taken_as_resolved": "0.95 eV"}}}, "known_limit": "Our DFT code often warns that a k-mesh, which is shifted off Γ, lacks the crystal's symmetry. For 107 bulk crystals with that warning, the HSE06 gaps were within 0.1 eV of VASP's. Its effect on the slabs is untested.", "warnings": ["Nothing tests how far the two crystals would react in time, or whether this interface could be grown. Other faces, endings or oxygen contents can give very different values."], "caution": "Some of these results are doubtful; see the notes after them.", "substrate": {"formula": "SnO2", "space_group": "P4_2/mnm", "lattice_lengths_A": [4.752, 4.752, 3.205], "face": "(100)", "cells_in_the_ending": 1, "outer_planes_before_relaxing": "O, Sn at 0.9 Å, O at 1.8 Å, O at 2.4 Å", "on_the_relaxed_bare_face": "each element's outermost atom lies at a depth of 0.0 Å for O and 1.0 Å for Sn", "hse06_gap_eV": 2.85, "r2scan_rvv10_gap_without_spin_orbit_coupling_eV": 1.75, "spin_orbit_coupling_included": true, "bare_ionisation_energy_eV": 9.28, "bare_electron_affinity_eV": 6.43}, "film": {"formula": "GaAs", "space_group": "F-43m", "lattice_lengths_A": [5.65, 5.65, 5.65], "face": "(110)", "cells_in_the_ending": 1, "outer_planes_before_relaxing": "GaAs, GaAs at 2.0 Å", "on_the_relaxed_bare_face": "each element's outermost atom lies at a depth of 0.0 Å for As and 0.7 Å for Ga", "note": "The lattice lengths are the unstrained crystal's, and the bare levels the strained film's.", "hse06_gap_eV": 1.31, "r2scan_rvv10_gap_without_spin_orbit_coupling_eV": 1.02, "spin_orbit_coupling_included": true, "bare_ionisation_energy_eV": 5.17, "bare_electron_affinity_eV": 3.87}, "fit": "2 cells of GaAs(110) on 3 of SnO₂(100), with [001] along [01-1], in 45.7 Å² and 120 atoms; the film is strained by +3.0% and −1.8% in the plane and −0.3% along its normal", "values": {"valence_offset_eV": 3.2, "conduction_offset_eV": 1.65, "work_of_separation_J_per_m2": 0.86, "shortest_distance_across_A": 1.87, "interface_dipole_eV": -0.91, "alignment": "a broken gap (type III), with the lower conduction edge in SnO₂ and the higher valence edge in GaAs"}, "standard_errors": {"valence_offset_eV": 0.2, "conduction_offset_eV": 0.2, "interface_dipole_eV": 0.2}, "definitions": {"valence_offset_eV": "The film's valence edge less the substrate's.", "conduction_offset_eV": "The film's conduction edge less the substrate's.", "work_of_separation_J_per_m2": "The energy to part the interface into two relaxed slabs, with the film still strained.", "shortest_distance_across_A": "The shortest distance between an atom of the substrate and one of the film.", "interface_dipole_eV": "How far joining raises the film's levels against the substrate's, from where a common vacuum level puts them.", "standard_errors": "Rough allowances for tied endings, a field in a slab, charge in r²SCAN's bands or a semimetal's gap on the k-mesh. They aren't statistical, and leave out the method's own error."}, "search": ["the learned potential PET-MAD, with D3's dispersion, relaxed 32 placings, and has a work of separation of 0.80 J/m² for this one", "SnO₂ ends, before relaxing and in one cell of its face, in O, Sn at 0.9 Å, O at 1.8 Å, O at 2.4 Å", "GaAs ends, before relaxing and in one cell of its face, in GaAs, GaAs at 2.0 Å"], "other_endings": [], "bonding": "shortest distance across 1.87 Å (As–O, the film's atom first); contacts within 1.17 times their covalent radii and 0.7 Å of both atoms' shortest: As–O 2.2 per nm² at 1.87 Å, Ga–O 4.4 per nm² at 1.89–1.93 Å", "structure": {"cell_A": [[3.205, 4.752, 0.0], [-6.41, 4.752, 0.0], [0.0, 0.0, 56.0]], "symbols": "O Sn O O Sn O O Sn O O Sn O O Sn O O Sn O O Sn O O Sn O O Sn O O Sn O O Sn O O Sn O O Sn O O Sn O O Sn O O Sn O O Sn O O Sn O O Sn O O Sn O O Sn O O Sn O O Sn O O Sn O Ga As Ga As Ga As Ga As Ga As Ga As Ga As Ga As Ga As Ga As Ga As Ga As Ga As Ga As Ga As Ga As Ga As Ga As Ga As Ga As Ga As Ga As Ga As Ga As", "substrate_atoms": 72, "positions_from_the_learned_potential_A": [[-3.21, 6.48, 6.75], [-1.6, 7.07, 7.78], [-3.2, 8.18, 8.64], [-1.6, 5.72, 9.3], [-3.21, 4.76, 10.18], [-4.81, 3.82, 11.09], [-3.2, 6.2, 11.64], [-1.6, 7.13, 12.55], [-3.2, 8.05, 13.48], [-1.6, 5.68, 14.01], [-3.2, 4.75, 14.93], [-4.81, 3.83, 15.85], [-3.2, 6.2, 16.38], [-1.6, 7.13, 17.31], [-3.2, 8.05, 18.23], [-1.6, 5.68, 18.76], [-3.2, 4.75, 19.68], [-4.81, 3.84, 20.65], [-3.22, 6.25, 21.09], [-1.6, 7.06, 22.02], [-3.19, 7.95, 23.05], [-1.68, 5.64, 23.55], [-3.21, 4.71, 24.39], [-4.81, 4.92, 25.65], [-0.0, 1.73, 6.75], [-4.81, 7.07, 7.78], [0.0, 3.43, 8.64], [-4.81, 5.72, 9.3], [-0.0, 0.01, 10.18], [1.6, 3.82, 11.09], [0.0, 1.45, 11.64], [1.6, 2.38, 12.55], [0.0, 3.3, 13.48], [-4.81, 5.68, 14.01], [0.0, 0.0, 14.93], [1.6, 3.83, 15.85], [-0.0, 1.45, 16.38], [1.6, 2.38, 17.31], [0.0, 3.3, 18.23], [-4.81, 5.68, 18.76], [0.0, 0.0, 19.68], [1.6, 3.88, 20.65], [-0.02, 1.48, 21.13], [1.59, 2.41, 22.02], [0.04, 3.26, 23.11], [-4.74, 5.57, 23.29], [-6.35, 4.8, 24.24], [2.12, 3.93, 25.67], [-0.0, 6.48, 6.75], [-1.6, 2.32, 7.78], [-3.2, 3.43, 8.64], [1.6, 5.72, 9.3], [-0.0, 4.76, 10.18], [-1.6, 3.82, 11.09], [0.0, 6.2, 11.64], [-1.6, 2.38, 12.55], [-3.2, 3.3, 13.48], [1.6, 5.68, 14.01], [-0.0, 4.75, 14.93], [-1.6, 3.83, 15.85], [0.0, 6.2, 16.38], [-1.6, 2.38, 17.31], [-3.2, 3.3, 18.23], [1.6, 5.68, 18.76], [-0.0, 4.75, 19.68], [-1.6, 3.88, 20.68], [0.03, 6.2, 21.17], [-1.59, 2.4, 22.1], [-3.26, 3.19, 23.06], [1.66, 5.73, 23.57], [-0.03, 4.74, 24.69], [-2.03, 3.62, 25.6], [0.92, 3.1, 48.58], [-4.59, 5.69, 49.25], [-5.25, 4.63, 47.12], [1.93, 4.65, 47.02], [1.15, 3.42, 45.03], [-4.49, 5.8, 45.06], [-5.25, 4.62, 43.05], [1.93, 4.63, 43.05], [1.16, 3.43, 41.06], [-4.48, 5.82, 41.06], [-5.25, 4.62, 39.07], [1.93, 4.63, 39.07], [1.16, 3.43, 37.08], [-4.48, 5.82, 37.08], [-5.25, 4.62, 35.09], [1.93, 4.63, 35.09], [1.16, 3.43, 33.09], [-4.48, 5.82, 33.09], [-5.27, 4.63, 31.11], [1.91, 4.62, 31.06], [1.08, 3.4, 29.04], [-4.4, 5.86, 29.19], [-5.17, 4.38, 27.46], [2.06, 4.85, 27.26], [-2.29, 5.48, 48.58], [-1.39, 3.32, 49.25], [-2.04, 2.26, 47.12], [-1.27, 7.02, 47.02], [-2.05, 5.79, 45.03], [-1.28, 3.43, 45.06], [-2.05, 2.24, 43.05], [-1.27, 7.01, 43.05], [-2.05, 5.81, 41.06], [-1.27, 3.45, 41.06], [-2.05, 2.24, 39.07], [-1.27, 7.01, 39.07], [-2.05, 5.81, 37.08], [-1.27, 3.45, 37.08], [-2.05, 2.24, 35.09], [-1.27, 7.01, 35.09], [-2.05, 5.81, 33.09], [-1.27, 3.45, 33.09], [-2.03, 2.23, 31.1], [-1.25, 7.03, 31.15], [-1.97, 5.81, 29.17], [-1.34, 3.42, 29.08], [-2.4, 2.46, 27.01], [-1.57, 6.8, 27.05]], "relaxed_positions_A": [[-3.21, 6.48, 6.75], [-1.6, 7.07, 7.78], [-3.2, 8.18, 8.64], [-1.6, 5.72, 9.3], [-3.21, 4.76, 10.18], [-4.81, 3.82, 11.09], [-3.2, 6.2, 11.64], [-1.6, 7.13, 12.55], [-3.2, 8.05, 13.48], [-1.6, 5.68, 14.01], [-3.2, 4.75, 14.93], [-4.81, 3.83, 15.85], [-3.2, 6.2, 16.38], [-1.6, 7.13, 17.31], [-3.2, 8.05, 18.23], [-1.6, 5.68, 18.76], [-3.2, 4.75, 19.68], [-4.81, 3.83, 20.62], [-3.21, 6.25, 21.07], [-1.6, 7.07, 22.04], [-3.19, 7.98, 23.02], [-1.67, 5.65, 23.55], [-3.21, 4.72, 24.41], [-4.81, 4.9, 25.65], [-0.0, 1.73, 6.75], [-4.81, 7.07, 7.78], [0.0, 3.43, 8.64], [-4.81, 5.72, 9.3], [-0.0, 0.01, 10.18], [1.6, 3.82, 11.09], [0.0, 1.45, 11.64], [1.6, 2.38, 12.55], [0.0, 3.3, 13.48], [-4.81, 5.68, 14.01], [0.0, 0.0, 14.93], [1.6, 3.83, 15.85], [0.0, 1.45, 16.38], [1.6, 2.38, 17.31], [0.0, 3.3, 18.23], [-4.81, 5.68, 18.76], [0.0, 0.0, 19.68], [1.6, 3.85, 20.61], [-0.02, 1.47, 21.11], [1.59, 2.4, 22.01], [0.04, 3.28, 23.06], [-4.75, 5.58, 23.29], [-6.35, 4.8, 24.26], [2.06, 3.94, 25.64], [-0.0, 6.48, 6.75], [-1.6, 2.32, 7.78], [-3.2, 3.43, 8.64], [1.6, 5.72, 9.3], [-0.0, 4.76, 10.18], [-1.6, 3.82, 11.09], [0.0, 6.2, 11.64], [-1.6, 2.38, 12.55], [-3.2, 3.3, 13.48], [1.6, 5.68, 14.01], [0.0, 4.75, 14.93], [-1.6, 3.83, 15.85], [0.0, 6.2, 16.38], [-1.6, 2.38, 17.31], [-3.2, 3.3, 18.23], [1.6, 5.68, 18.76], [0.0, 4.75, 19.68], [-1.61, 3.86, 20.65], [0.03, 6.19, 21.15], [-1.59, 2.39, 22.1], [-3.26, 3.23, 23.03], [1.66, 5.74, 23.59], [-0.03, 4.68, 24.69], [-2.01, 3.61, 25.58], [0.91, 3.1, 48.59], [-4.6, 5.7, 49.26], [-5.26, 4.64, 47.12], [1.92, 4.65, 47.02], [1.14, 3.42, 45.03], [-4.5, 5.8, 45.06], [-5.26, 4.62, 43.06], [1.93, 4.64, 43.06], [1.15, 3.43, 41.07], [-4.48, 5.82, 41.07], [-5.26, 4.62, 39.07], [1.93, 4.64, 39.07], [1.15, 3.43, 37.08], [-4.48, 5.82, 37.08], [-5.26, 4.62, 35.09], [1.93, 4.64, 35.09], [1.15, 3.43, 33.1], [-4.48, 5.82, 33.1], [-5.28, 4.63, 31.12], [1.9, 4.62, 31.07], [1.08, 3.42, 29.05], [-4.4, 5.86, 29.18], [-5.19, 4.37, 27.47], [2.04, 4.88, 27.26], [-2.3, 5.48, 48.59], [-1.4, 3.32, 49.26], [-2.05, 2.26, 47.12], [-1.28, 7.02, 47.02], [-2.06, 5.8, 45.03], [-1.29, 3.43, 45.06], [-2.05, 2.25, 43.06], [-1.28, 7.01, 43.06], [-2.05, 5.81, 41.07], [-1.28, 3.45, 41.07], [-2.05, 2.25, 39.07], [-1.28, 7.01, 39.07], [-2.05, 5.81, 37.08], [-1.28, 3.45, 37.08], [-2.05, 2.25, 35.09], [-1.28, 7.01, 35.09], [-2.05, 5.81, 33.1], [-1.28, 3.45, 33.1], [-2.04, 2.23, 31.11], [-1.26, 7.04, 31.14], [-1.97, 5.81, 29.17], [-1.34, 3.43, 29.09], [-2.38, 2.47, 27.04], [-1.55, 6.8, 27.02]], "largest_force_eV_per_A": 0.034}, "notes_on_the_results": {"warnings": ["In r²SCAN's narrower gaps the two crystals' bands overlap, so charge that passes between them may make the offsets too small."]}, "run_times": ["structure search with the learned potential PET-MAD and D3 (120 atoms): 263 s on 16 vCPUs (Intel Xeon).", "r²SCAN+rVV10 potentials and edges of a bulk crystal in our DFT code, 2 runs (2 to 6 atoms): 6 to 9 s each on 16 vCPUs (Intel Xeon).", "HSE06 band edges of a bulk crystal in our DFT code, 2 runs (2 to 6 atoms): 5 to 11 s each on 16 vCPUs (AMD EPYC, Intel Xeon).", "r²SCAN+rVV10 relaxation of a slab in our DFT code, 3 runs (48 to 120 atoms): 28 to 273 s each on 16 vCPUs (AMD EPYC).", "r²SCAN+rVV10 single point of a slab in our DFT code, 3 runs (48 to 120 atoms): 51 to 157 s each on 16 vCPUs (AMD EPYC)."]}